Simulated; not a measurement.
{"series": "Bi clusters on Ru(0001), with a quarter layer of O in hcp hollows (2×2)", "what_changes": "the number of atoms", "about": "These values are gathered from the members' own records, and the series may have further members that aren't given here. A pair of members is compared in the methods that have both. The methods disagree on it if two put it in opposite orders, each by more than any stated margin, and it's otherwise too close to tell if one is within that margin. Signs are counted likewise. A percentage is null where the mean size is within the margin. Agreement between methods doesn't show that they're right.", "quantities": [{"quantity": "heaped less flat, for the whole cluster (positive if flat is lower), in eV", "methods_and_checks": ["Slab DFT in our DFT code, on the lowest flat and heaped clusters that a search with learned potentials and DFT found. Each semilocal method relaxed those, and any hybrid's or VASP's values are single points. A positive binding is a gain. One that breaks or much stretches a bond of the slab counts as reacted, and is used only where no other was found, or where most clusters react. A cluster is heaped if an atom sits on top of others, or stands over 1.2 Å above one and clearly further from the slab, so an upright one counts. Any other is called flat, and can be tilted, puckered or even three-dimensional. Either may be a saddle. This method missed our own marks against measurements. In r²SCAN+rVV10, dimers' binding on metals had a median error of 47% (0.09 eV; always guessing the measured median gives 34%), too strong in 6 of 14, with the right sign in 10 of 11 changes over 0.1 eV. Lone atoms' binding, nearly all on metals, had a median error of 26% (0.53 eV; always guessing the measured median gives 15%), too strong in 21 of 26, with the right sign in 48 of 62 changes over 0.1 eV. Whether the flat cluster of six is the lower gave the observed wetting in 50 of 59 pairs, and wrongly said 'wets' in 9 and 'does not wet' in 0, while guessing that metals alone are wetted gets 50. No nitride, silica or passivated face was among these. The search can miss a form's lowest cluster, and the slab, its mesh or a sheet's cell can be too small. A search of twice the effort from another seed, on 25 random pairs whose surface mostly stays intact, ended over 0.1 eV lower for 8 of 129 structures and as much higher for 1 (by at most 1.2 eV, or 11% of that one's binding against free atoms). It found 6 forms that the first hadn't, and missed 3. With a denser mesh (and a metal one layer thicker) or a wider sheet, the binding per atom of 12 clusters of four against free atoms moved by at most 0.09 eV (2%). Heaped less flat moved by at most 0.11 eV (10% of its mean size), but for one case whose new search missed the lowest heap, by 2.0 eV."], "members": [{"member": "2 atoms", "note": "Its own record lists doubts.", "r²SCAN+rVV10": 3.07, "RPBE": 2.5, "PBEsol": 3.21}, {"member": "3 atoms", "note": "Its own record lists doubts.", "r²SCAN+rVV10": 2.76, "PBEsol": 2.7}, {"member": "4 atoms", "note": "Its own record lists doubts.", "r²SCAN+rVV10": 2.0, "RPBE": 1.57, "PBEsol": 1.89}, {"member": "5 atoms", "note": "Its own record lists doubts.", "r²SCAN+rVV10": 1.57, "RPBE": 1.07, "PBEsol": 1.53}, {"member": "6 atoms", "note": "Its flat form's atoms differ in height by 1.1 Å, so that form isn't a level layer. Its own record lists doubts.", "r²SCAN+rVV10": -0.04, "RPBE": -0.11, "PBEsol": -0.27}], "agreement": {"margin": 0.05, "all methods": {"on_each_member's_sign": {"agree": 4, "disagree": 0, "too_close_to_tell": 1}, "on_each_pair's_order": {"agree": 10, "disagree": 0}}, "PBEsol against r²SCAN+rVV10": {"on_each_member's_sign": {"agree": 4, "disagree": 0, "too_close_to_tell": 1}, "on_each_pair's_order": {"agree": 10, "disagree": 0}, "mean_difference": -0.06, "mean_absolute_difference_as_percent_of_the_mean_size": 6.1, "mean_absolute_difference_in_changes_between_members_as_percent_of_their_mean_size": 10.9}, "RPBE against r²SCAN+rVV10": {"on_each_member's_sign": {"agree": 3, "disagree": 0, "too_close_to_tell": 1}, "on_each_pair's_order": {"agree": 6, "disagree": 0}, "mean_difference": -0.392, "mean_absolute_difference_as_percent_of_the_mean_size": 23.5, "mean_absolute_difference_in_changes_between_members_as_percent_of_their_mean_size": 16.1}}}, {"quantity": "binding of the last atom, against a lone adatom, in eV", "methods_and_checks": ["Slab DFT in our DFT code, on the lowest flat and heaped clusters that a search with learned potentials and DFT found. Each semilocal method relaxed those, and any hybrid's or VASP's values are single points. A positive binding is a gain. One that breaks or much stretches a bond of the slab counts as reacted, and is used only where no other was found, or where most clusters react. A cluster is heaped if an atom sits on top of others, or stands over 1.2 Å above one and clearly further from the slab, so an upright one counts. Any other is called flat, and can be tilted, puckered or even three-dimensional. Either may be a saddle. This method missed our own marks against measurements. In r²SCAN+rVV10, dimers' binding on metals had a median error of 47% (0.09 eV; always guessing the measured median gives 34%), too strong in 6 of 14, with the right sign in 10 of 11 changes over 0.1 eV. Lone atoms' binding, nearly all on metals, had a median error of 26% (0.53 eV; always guessing the measured median gives 15%), too strong in 21 of 26, with the right sign in 48 of 62 changes over 0.1 eV. Whether the flat cluster of six is the lower gave the observed wetting in 50 of 59 pairs, and wrongly said 'wets' in 9 and 'does not wet' in 0, while guessing that metals alone are wetted gets 50. No nitride, silica or passivated face was among these. The search can miss a form's lowest cluster, and the slab, its mesh or a sheet's cell can be too small. A search of twice the effort from another seed, on 25 random pairs whose surface mostly stays intact, ended over 0.1 eV lower for 8 of 129 structures and as much higher for 1 (by at most 1.2 eV, or 11% of that one's binding against free atoms). It found 6 forms that the first hadn't, and missed 3. With a denser mesh (and a metal one layer thicker) or a wider sheet, the binding per atom of 12 clusters of four against free atoms moved by at most 0.09 eV (2%). Heaped less flat moved by at most 0.11 eV (10% of its mean size), but for one case whose new search missed the lowest heap, by 2.0 eV."], "members": [{"member": "2 atoms", "note": "Its own record lists doubts.", "r²SCAN+rVV10": -0.25, "RPBE": -0.29, "PBEsol": -0.2}, {"member": "3 atoms", "note": "Its own record lists doubts.", "r²SCAN+rVV10": 0.14, "RPBE": -0.02, "PBEsol": 0.12}, {"member": "4 atoms", "note": "Its own record lists doubts.", "r²SCAN+rVV10": -0.67, "RPBE": -0.65, "PBEsol": -0.73}, {"member": "5 atoms", "note": "Its own record lists doubts.", "r²SCAN+rVV10": -0.44, "RPBE": -0.67, "PBEsol": -0.34}, {"member": "6 atoms", "note": "Its flat form's atoms differ in height by 1.1 Å, so that form isn't a level layer. Its own record lists doubts.", "r²SCAN+rVV10": -1.68, "RPBE": -1.3, "PBEsol": -1.59}], "agreement": {"margin": 0.05, "all methods": {"on_each_member's_sign": {"agree": 4, "disagree": 0, "too_close_to_tell": 1}, "on_each_pair's_order": {"agree": 9, "disagree": 0, "too_close_to_tell": 1}}, "RPBE against r²SCAN+rVV10": {"on_each_member's_sign": {"agree": 4, "disagree": 0, "too_close_to_tell": 1}, "on_each_pair's_order": {"agree": 9, "disagree": 0, "too_close_to_tell": 1}, "mean_difference": -0.006, "mean_absolute_difference_as_percent_of_the_mean_size": 26.1, "mean_absolute_difference_in_changes_between_members_as_percent_of_their_mean_size": 34.5}, "PBEsol against r²SCAN+rVV10": {"on_each_member's_sign": {"agree": 5, "disagree": 0}, "on_each_pair's_order": {"agree": 10, "disagree": 0}, "mean_difference": 0.032, "mean_absolute_difference_as_percent_of_the_mean_size": 10.1, "mean_absolute_difference_in_changes_between_members_as_percent_of_their_mean_size": 10.6}}}]}